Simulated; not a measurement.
{"property": "migration barrier, by several methods", "host": "InP", "host_structure": "zinc-blende", "defect": "interstitial Au", "charge": 1, "unpaired_electrons": 0, "definition": "The highest point of the lowest path that was found on which the guest can travel without end in at least one direction, counted from the defect's lowest form (a form is a relaxed local minimum), at a fixed charge and spin. As for diffusion in equilibrium, the path needn't pass through that form, though a guest that starts there has to get out of it first. The guest may take a host atom's site while that atom stays beside it (within 3.3 Å for the lowest form, unless the path has a lower one, and about 4.7 Å on the way, or 0.3 Å more in the larger cell). It leaves out the energy to form the defect, and any trapping at others. That path is r²SCAN's, for travel in all three dimensions. A rough first look in r²SCAN tried the charges +3, +1, 0 and −1, and set aside +3, for which it had no lowest form that held its carriers. This one was taken as the lowest of the rest over part of the gap. It needn't be the stable one at a given Fermi level.", "in_every_method": "The structures are r²SCAN's, in fixed supercells on the host's r²SCAN lattice, and the other methods' values are at those. A method shares the doubts of those that it builds on. There is no zero-point, thermal or spin–orbit term, and the two functionals have no added dispersion term. The values are for supercells with no spin polarisation, and a state with opposite moments on two parts of the defect can be lower. A charged cell has a uniform background, and no correction, which would nearly cancel in a barrier.", "check_against_measurements": "The measured barriers were of guests and vacancies, mostly in silicon, all under 2.1 eV, and none of a halogen. RPA+ and CCSD(T) came no nearer than r²SCAN. The search can miss a lower form or path, which no later method would mend, and a measured barrier can include trapping or be along a harder direction.", "methods": [{"method": "r²SCAN", "program": "dft", "how": "Plane-wave PAW DFT, on the host's r²SCAN lattice, with the supercell fixed and all atoms free. Forms were relaxed from many starts and joined by climbing-image elastic bands, in r²SCAN at 420 eV, in 64 sites with 2×2×2 k-points. The search then went on from its low forms and hops in 216 sites with one mean-value k-point. In all it took 98 relaxations and 55 bands in r²SCAN. r²SCAN's barrier is from single points on the deciding structures, at 520 eV with 2×2×2 k-points. Those runs were made earlier, and aren't among the times below.", "known_error": "It missed 20 measured barriers in covalent semiconductors by 0.11 eV on average (at worst 0.75 too low).", "barrier_eV": 0.66}, {"method": "HSE06", "program": "dft", "how": "r²SCAN's value, plus the change from r²SCAN to HSE06 in self-consistent single points, in 64 sites at 520 eV with 2×2×2 k-points.", "known_error": "It missed 20 measured barriers in covalent semiconductors by 0.14 eV on average (at worst 0.76 too low).", "barrier_eV": 0.65}, {"method": "RPA+ on r²SCAN's orbitals", "program": "dft", "how": "r²SCAN's value, plus the change from r²SCAN to exact exchange with random-phase correlation and a local short-range correction, evaluated once on r²SCAN's orbitals. That is for the whole cell of 64 sites at 500 eV, without the cores' correlation, at the one k-point (½, ½, 0).", "known_error": "It missed 19 measured barriers in covalent semiconductors by 0.11 eV on average (at worst 0.78 too low). Another k-point moved its change by up to 0.24 eV in a test with a small gap, and by 0.03 or less in four others.", "barrier_eV": 0.56, "each_run_with_its_scf": ["19.7 minutes on 32 vCPUs, with 20 GiB", "18.7 minutes on 32 vCPUs, with 20 GiB"]}, {"method": "RPA+ on HSE06's orbitals", "program": "dft", "how": "HSE06's value, plus the change from HSE06 to exact exchange with random-phase correlation and a local short-range correction, evaluated once on HSE06's orbitals. That is for the whole cell of 64 sites at 500 eV, without the cores' correlation, at the one k-point (½, ½, 0).", "known_error": "It missed 20 measured barriers in covalent semiconductors by 0.11 eV on average (at worst 0.77 too low). Other k-points moved its change by up to 0.05 eV in five hops in Si and Ge.", "barrier_eV": 0.58, "each_run_with_its_scf": ["24.0 minutes on 32 vCPUs, with 28 GiB", "22.8 minutes on 32 vCPUs, with 28 GiB"]}, {"method": "CCSD(T) embedded in RPA+", "program": "dft", "how": "The value in RPA+ on HSE06's orbitals, plus the change when coupled cluster with singles, doubles and perturbative triples replaces it for 72 electrons on and around 1 Au, 3 P and 3 In, in the same cell and at the same k-point. It keeps about 8 to 11 virtual natural orbitals for each occupied one, with an MP2 correction for more. The rest of the crystal stays in RPA+.", "known_error": "It missed 20 measured barriers in covalent semiconductors by 0.11 eV on average (at worst 0.73 too low). A larger region or more virtual orbitals moved it by up to 0.03 eV in five simple closed-shell hops.", "barrier_eV": 0.68, "each_run_with_its_scf_and_rpa": ["68.3 minutes on 60 vCPUs, with 54 GiB", "117.7 minutes on 60 vCPUs, with 54 GiB"]}], "warnings_in_those_runs": {"correlation_precision": "With these settings, the correlated method runs partly below double precision."}, "structures": {"about": "r²SCAN's places in the smaller cell, in Å, of the atoms near the change, at the minimum and then at the saddle, where like atoms are paired by nearness. The saddle needn't lie beside the minimum, so the arrows needn't show a single hop, and an atom's periodic image may be nearer to the guest than the place that is shown. A star marks CCSD(T)'s region.", "unit_cell_ang": [[5.907, 0.0, 0.0], [0.0, 5.907, 0.0], [0.0, 0.0, 5.907]], "supercell_ang": [[0.0, 0.0, 11.814], [11.814, 0.0, 0.0], [0.0, 11.814, 0.0]], "atoms": ["Au* 0.00 0.00 0.00 → 0.93 0.49 -0.93", "P* 0.97 -2.10 -0.95 → 0.93 -2.01 -0.93", "P* -2.10 0.97 -0.95 → -2.04 0.93 -0.97", "P* 0.96 0.97 2.10 → 0.98 0.93 2.05", "In* -0.60 -0.60 -2.61 → -0.77 -0.65 -2.63", "In* 2.61 -0.60 0.61 → 2.64 -0.65 0.78", "In* -0.60 2.62 0.61 → -0.56 2.45 0.56", "In 2.38 2.38 -2.37 → 2.42 2.45 -2.41", "P 0.94 0.94 -3.91 → 0.89 0.93 -3.90", "P 3.92 0.94 -0.92 → 3.91 0.93 -0.88"]}, "run_times": ["r²SCAN single point, in the DFT code, 2 runs (65 atoms): 25 to 27 s each on 16 vCPUs (AMD EPYC).", "HSE06 single point, in the DFT code, 2 runs (65 atoms): 136 to 148 s each on 16 vCPUs (AMD EPYC).", "RPA+ single point on r²SCAN's orbitals, in the DFT code, 2 runs (65 atoms): 1,125 to 1,183 s each on 32 vCPUs (AMD EPYC).", "RPA+ single point on HSE06's orbitals, in the DFT code, 2 runs (65 atoms): 1,370 to 1,441 s each on 32 vCPUs (AMD EPYC).", "CCSD(T) within RPA+ single point on HSE06's orbitals, in the DFT code, with no result, 2 runs (65 atoms): 2,546 to 2,605 s each on 32 vCPUs (AMD EPYC).", "CCSD(T) within RPA+ single point on HSE06's orbitals, in the DFT code, 2 runs (65 atoms): 4,099 to 7,063 s each on 60 vCPUs (AMD EPYC, Intel Xeon)."]}